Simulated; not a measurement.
{"formula": "RaHf(AsO4)2", "space_group": "C2/m", "property": "orbital make-up of the electronic states", "method": {"name": "r²SCAN, with Löwdin's projections of the states", "program": "our DFT code", "known_error": "In our tests on 61 crystals, our DFT code and VASP agreed within 0.05 eV on a centre and 1 point on a share nine times in ten, but another choice of orbitals often changes a share by 10 to 60% of itself, and typically moves a centre by 0.1 eV, or by 0.3 for an early metal's d and 0.7 for a metal's p."}, "notes": ["Our DFT code projects the states on free atoms' orbitals, made orthogonal by Löwdin's method, and our own script averages over energy, so counts and shares are approximate.", "A shell's centre is the mean energy of the middle 80% of its filled states, over all its element's atoms, and its marks are the means around their 10% and 90% points. Its count includes its share of the bonds, so a formally empty shell has one too.", "What a shell has below the lowest energy that is counted, as in the 2s bands of N, O and F, is left out, so its count can be short.", "Energies are from the valence-band top, and states are counted down to −12 eV, or −17 for As 4s. A shell may have gaps between its marks, so its centre is a mean and needn't be a level. Weight in a distant band can pull a mark far out, and the centre too.", "The shares of the highest filled and the lowest empty state are means over any states that are degenerate with them. Those within 0.3 eV can differ, since a flatter band nearby can outweigh that state.", "The rest of the states lies in shells that aren't named, such as most elements' outer s, or in no orbital, as between the atoms. At the lowest empty state it is so large that the named shells are a poor description. Most metals' empty p shells aren't projected on, so their neighbours' counts and shares take in part of that weight.", "The empty d shell of Ra is projected on for the shares, and not for the counts.", "The d shell of Ra is wide enough to take in part of the neighbours' states, so its weight in the filled states can be too high.", "These states are calculated without spin–orbit coupling, which would split Hf 5d.", "The remaining notes are on the crystal's structure and ground state.", "Nearly all the compounds of Ra from which the hull is built are copies of like elements' compounds, so a missing competing phase is likelier than usual.", "The gap in r²SCAN is typically 20 to 30% too narrow, by our tests."], "structure": {"cell": {"a": 8.72, "b": 5.567, "c": 8.158, "beta": 93.85}, "sites": [["Ra", "2a", 0, 0, 0], ["Hf", "2c", 0, 0, 0.5], ["As", "4i", 0.368, 0, 0.7114], ["O", "4i", 0.2295, 0, 0.5588], ["O", "4i", 0.3117, 0, 0.9018], ["O", "8j", 0.0216, 0.2528, 0.3141]], "relaxed_in": "r²SCAN", "starting_structure": "a guess, made by putting other elements into another crystal's structure, with its cell estimated from like compounds, by learned potentials and a fit to DFT's volumes"}, "values": {"filled_shells": {"Hf 5d": {"electrons_per_atom": 1.7, "centre_eV": -3.31, "lower_mark_eV": -6.7, "upper_mark_eV": -1.3}, "As 4s": {"electrons_per_atom": 0.5, "centre_eV": -7.97, "lower_mark_eV": -8.7, "upper_mark_eV": -6.8}, "As 4p": {"electrons_per_atom": 1.2, "centre_eV": -4.31, "lower_mark_eV": -5.4, "upper_mark_eV": -2.2}, "O 2p": {"electrons_per_atom": 5.0, "centre_eV": -1.97, "lower_mark_eV": -5.5, "upper_mark_eV": -0.3}}, "shares_within_0.3_eV_of_the_valence_band_top_percent": {"O 2p": 97, "Ra 6d": 1, "the rest": 2}, "shares_within_0.3_eV_of_the_conduction_band_bottom_percent": {"Hf 5d": 30, "As 4s": 21, "O 2p": 14, "Ra 6d": 1, "As 4p": 1, "the rest": 33}, "shares_of_the_highest_filled_state_percent": {"O 2p": 98, "the rest": 1}, "shares_of_the_lowest_empty_state_percent": {"As 4s": 15, "O 2p": 12, "Hf 5d": 2, "the rest": 69}}, "ground_state": {"method": "r²SCAN", "program": "our DFT code", "energy_above_hull_meV_per_atom": 0, "magnetic_order": "none"}, "run_times": {"this_property": ["Our DFT code, r²SCAN single point with density of states, 2 runs (12 atoms, 108 k-points, 1,008-point k-mesh for the density of states): 53 to 56 s each on 16 vCPUs (Intel Xeon).", "Of these, the runs added for the analysis of the shells (methods run: r²SCAN) used 15 vCPU-minutes.", "Of these, the runs added for the analysis of the band edges (methods run: r²SCAN) used 14 vCPU-minutes.", "A calculation may also rest on runs that weren't added for it."]}}